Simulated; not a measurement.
{"series": "Adsorption of InMe3 on bare oxides, beyond DFT", "what_changes": "the oxide", "about": "These values are gathered from the members' own records, and the series may have further members that aren't given here. A pair of members is compared in the methods that have both. The methods disagree on it if two put it in opposite orders, each by more than any stated margin, and it's otherwise too close to tell if one is within that margin. Signs are counted likewise. A percentage is null where the mean size is within the margin. Agreement between methods doesn't show that they're right.", "quantities": [{"quantity": "adsorption energy, in eV", "methods_and_checks": ["Plane-wave PAW DFT, with one adsorbate in a periodic slab's cell. A learned potential proposed the poses, r²SCAN+rVV10 relaxed the best, and the other functionals took its lowest structure, which they relaxed again on metals and left as it was elsewhere, so another form may be lower in them. Each value is for the lowest structure found in which the adsorbate stays whole, counted from the clean slab and the free adsorbate, and is negative for binding. A member that reacted in every start, or in effect in its lowest structure, is missing. Reactions weren't searched for and no barrier was calculated, so a member with no remark on a lower product may be only metastable too. Members can also differ in their cell, as each one's coverage shows, and unlike surfaces in their slab's thickness and in how fully they're ended. The methods beyond DFT are single points on r²SCAN+rVV10's structures. The RPA takes the whole slab and PBEsol's orbitals, and rSE adds renormalised single excitations. A CCSD(T)-corrected value is RPA+rSE's on the slab, or failing that r²SCAN+rVV10's, plus CCSD(T)'s difference from it on a capped cluster."], "members": [{"member": "bare anatase TiO₂(101)", "note": "0.9 per nm²; In bonded to the surface's O at 2.35 Å; in r²SCAN+rVV10 its class is unchecked against measurements; in RPA+rSE its class is unchecked against measurements", "RPA+rSE": -1.4, "RPA": -0.91, "r²SCAN+rVV10": -1.2, "rev-vdW-DF2": -0.89, "RPBE-D3": -1.02, "HSE06-D3": -1.28, "ωB97M-V": -1.18}, {"member": "bare monoclinic ZrO₂(-111)", "note": "0.8 per nm²; In bonded to the surface's O at 2.18 Å; in r²SCAN+rVV10 its class is unchecked against measurements; in RPA+rSE its class is unchecked against measurements", "RPA+rSE": -1.47, "RPA": -1.24, "r²SCAN+rVV10": -1.51, "rev-vdW-DF2": -1.14, "RPBE-D3": -1.05, "HSE06-D3": -1.62, "ωB97M-V": -1.55}, {"member": "bare monoclinic HfO₂(-111)", "note": "0.8 per nm²; In bonded to the surface's O at 2.16 Å; in r²SCAN+rVV10 its class is unchecked against measurements; in RPA+rSE its class is unchecked against measurements", "RPA+rSE": -1.53, "RPA": -1.31, "r²SCAN+rVV10": -1.58, "rev-vdW-DF2": -1.16, "RPBE-D3": -1.03, "HSE06-D3": -1.65, "ωB97M-V": -1.61}], "agreement": {"margin": 0.05, "all methods": {"on_each_member's_sign": {"agree": 3, "disagree": 0}, "on_each_pair's_order": {"agree": 0, "disagree": 0, "too_close_to_tell": 3}}, "RPA against RPA+rSE": {"on_each_member's_sign": {"agree": 3, "disagree": 0}, "on_each_pair's_order": {"agree": 3, "disagree": 0}, "mean_difference": 0.313, "mean_absolute_difference_as_percent_of_the_mean_size": 21.4, "mean_absolute_difference_in_changes_between_members_as_percent_of_their_mean_size": 207.7}, "r²SCAN+rVV10 against RPA+rSE": {"on_each_member's_sign": {"agree": 3, "disagree": 0}, "on_each_pair's_order": {"agree": 3, "disagree": 0}, "mean_difference": 0.0367, "mean_absolute_difference_as_percent_of_the_mean_size": 6.6, "mean_absolute_difference_in_changes_between_members_as_percent_of_their_mean_size": 192.3}, "rev-vdW-DF2 against RPA+rSE": {"on_each_member's_sign": {"agree": 3, "disagree": 0}, "on_each_pair's_order": {"agree": 2, "disagree": 0, "too_close_to_tell": 1}, "mean_difference": 0.403, "mean_absolute_difference_as_percent_of_the_mean_size": 27.5, "mean_absolute_difference_in_changes_between_members_as_percent_of_their_mean_size": 138.5}, "RPBE-D3 against RPA+rSE": {"on_each_member's_sign": {"agree": 3, "disagree": 0}, "on_each_pair's_order": {"agree": 0, "disagree": 0, "too_close_to_tell": 3}, "mean_difference": 0.433, "mean_absolute_difference_as_percent_of_the_mean_size": 29.5, "mean_absolute_difference_in_changes_between_members_as_percent_of_their_mean_size": 92.3}, "HSE06-D3 against RPA+rSE": {"on_each_member's_sign": {"agree": 3, "disagree": 0}, "on_each_pair's_order": {"agree": 2, "disagree": 0, "too_close_to_tell": 1}, "mean_difference": -0.05, "mean_absolute_difference_as_percent_of_the_mean_size": 8.9, "mean_absolute_difference_in_changes_between_members_as_percent_of_their_mean_size": 207.7}, "ωB97M-V against RPA+rSE": {"on_each_member's_sign": {"agree": 3, "disagree": 0}, "on_each_pair's_order": {"agree": 3, "disagree": 0}, "mean_difference": 0.02, "mean_absolute_difference_as_percent_of_the_mean_size": 8.6, "mean_absolute_difference_in_changes_between_members_as_percent_of_their_mean_size": 230.8}}}]}